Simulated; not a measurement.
{"formula": "FrYSe2", "space_group": "R-3m", "property": "effective masses", "method": {"name": "r²SCAN+rVV10 without spin–orbit coupling or phonons, as the bare bands' conductivity masses, averaged over each edge's carriers at 300 K", "program": "The DFT code and BoltzTraP2 26.3.1", "known_error": "In our tests against HSE06 with spin–orbit coupling, r²SCAN's mean masses were 8% off for the electrons of 12 semiconductors and 13% off for the holes of nine, which were mostly too light."}, "notes": ["A carrier's mass is the harmonic mean over directions.", "The distance to the next band is the least at one k-point, among the states within 0.1 eV of the edge.", "Spin–orbit coupling on its heavy atoms can change the masses markedly.", "Spin–orbit coupling splits a degenerate valence top, and can make the holes' density-of-states mass lighter.", "Coordinates of k are in the reciprocal axes of the conventional cell.", "The remaining notes are on the crystal's structure and ground state.", "Nearly all the compounds of Fr from which the hull is built are copies of like elements' compounds, so a missing competing phase is likelier than usual.", "The gap in r²SCAN+rVV10 is typically 20 to 30% too narrow, by our tests.", "With spin–orbit coupling a gap in r²SCAN+rVV10 is usually too narrow, so it needn't be nearer the real one than the gap without."], "values": {"electron_mass_mₑ": 0.46, "electron_masses_by_direction_mₑ": {"in the ab plane": 0.43, "along c": 0.55}, "electron_density_of_states_mass_mₑ": 1.2, "effective_density_of_conduction_states_at_300_K_per_cm3": 3.1e+19, "conduction_bottom_at": "zone-boundary point k = (0, 0.5, 1)", "distance_to_the_next_conduction_band_eV": 1.82, "hole_mass_mₑ": 0.84, "hole_masses_by_direction_mₑ": {"in the ab plane": 0.6, "along c": 4.3}, "hole_density_of_states_mass_mₑ": 1.8, "effective_density_of_valence_states_at_300_K_per_cm3": 5.8e+19, "valence_top_at": "Γ", "distance_to_the_next_valence_band_eV": 0.0}, "structure": {"cell": {"a": 4.226, "c": 25.429}, "sites": [["Fr", "3a", 0, 0, 0], ["Y", "3b", 0, 0, 0.5], ["Se", "6c", 0, 0, 0.2276]], "relaxed_in": "r²SCAN+rVV10", "starting_structure": "a guess, made by putting other elements into another crystal's structure, with its cell estimated from like compounds, by learned potentials and a fit to DFT's volumes"}, "ground_state": {"method": "r²SCAN+rVV10", "program": "dft", "energy_above_hull_meV_per_atom": 0, "magnetic_order": "none"}, "notes_on_the_results": {"notes": ["Two bands meet at the valence top, to within 5 meV."]}, "run_times": {"this_property": ["r²SCAN+rVV10 single point with band energies, 4 runs (4 atoms, 100 k-points): from 19 s (bands at 50 k-points) to 39 s (bands at 255 k-points) on 4 vCPUs (Intel Xeon), summing to 2.1 min.", "r²SCAN+rVV10 single point with band energies, 2 runs (4 atoms, 100 k-points, bands at 320 k-points): 12 s each on 16 vCPUs (Intel Xeon).", "BoltzTraP2, band interpolation and Boltzmann transport (4 atoms, 4 bands, 752 irreducible k-points): 33 s on 4 vCPUs (AMD EPYC).", "Together these used 17 vCPU-minutes."]}}